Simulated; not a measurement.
{"subject": "Diffusion of Si along the Σ3 (112)[1-10] symmetric tilt boundary of Al (fcc)", "series": ["Solutes and the host's own atoms diffusing along the Σ3 (112)[1-10] symmetric tilt boundary of Al (fcc), in which the moving element changes", "Diffusion of Si along grain boundaries of Al (fcc), in which the boundary changes", "Diffusion of Si along the Σ3 (112)[1-10] symmetric tilt boundary of metals, in which the host changes"], "method": "Plane-wave PAW r²SCAN, at a cutoff of 300 eV, with no spin–orbit coupling, zero-point energy, tunnelling or entropy. The periodic cell has 128 sites and one defect, 8.9 Å from its images. Its size is fixed, as are the atoms at its second boundary, 13.4 Å away. The perfect crystal's cell has 108 sites, and meshes that are about as dense. A learned potential proposed the defect's forms and the hops between them, some of several atoms at once, within about 4.5 Å of the boundary. An optimiser of ours then relaxed on r²SCAN's forces the forms that might be lowest, and the forms and saddles of the lowest routes, aiming at 0.03 eV/Å, on 4 k-points and with a Gaussian smearing of 0.25 eV. Those runs had no spin. It passed by those of the host's hops that the potential, corrected by the case's DFT results, put about 0.3 eV or more under their route's top. For some lesser hop it found only a path that stays under the route's top, and no saddle. Hops in which atoms pass from site to site in a ring round the cell were left out. Each relaxed hop was traced from end to end, in steps that move no atom by more than about 1 Å, so a short one may have no points but its ends and its top. No frequencies were calculated. Each energy is a single point on 26 k-points, with a search for lower electronic states, extrapolated from a smearing of 0.15 eV. There the program solves a few k-points and interpolates to the rest, and the search's trials take a coarser mesh. The other methods are such single points on r²SCAN's deciding structures, on 26 k-points, scaled to their own volume of Al: PBEsol (300 eV, lengths × 1.0048) and RPBE (300 eV, lengths × 1.0177). Lengths, charges and moments are r²SCAN's. A route is a chain of hops that carries Si on without end, at least partly along the named direction, and its migration barrier is its highest point over that defect's lowest form. A guest and its vacancy or extra atom travel together, within about half the cell's width, so routes on which they part are left out. Each activation energy counts from the lowest state in its own cell, so where the boundary binds the mover it can have a higher one than the crystal and still carry more. An activation energy adds the cost of forming that defect from the lowest state of Si in the same cell, with the host's atoms taken from or given to the perfect crystal.", "known_errors": "In random cases without a gap, a second search, twice as hard and on another potential, changed the easiest direction's value by 0.03 eV on average (2% of the mean value), and by over 0.1 eV in 4 of 32, and the other direction's by 0.02 eV on average (1% of the mean value), and by over 0.1 eV in 3 of 32. In tests, mostly of metals' grain boundaries, a new search in a cell of about twice the area changed the easiest direction's value by 0.15 eV on average (8% of the mean value), and by over 0.1 eV in 7 of 12, and the other direction's by 0.13 eV on average (6% of the mean value), and by over 0.1 eV in 3 of 11. One ordered boundary or interface at 0 K isn't a real one, which is more disordered and has many routes.", "lab_check": "This sort missed its lab check, of activation energies in metals. Differences between guests in one metal were off by 0.41 eV, or 148% of their measured size. Differences between metals' self-diffusion were off by 0.50 eV, or 54% of their measured size. Most guests' measurements are of the triple product, which includes segregation, and were compared with the route's top over the guest in the perfect crystal. The median of three of our higher-energy boundaries stood for a polycrystal. Each was taken in its easiest direction, though a real polycrystal needs the harder ones too.", "clean_boundary": {"method": "r²SCAN", "crystal": "fcc", "sigma": 3, "disorientation_deg": 60.0, "energy_J_m2": 0.508, "excess_volume_A": 0.34, "work_of_separation_J_m2": 1.65, "roomiest_hole_radius_A": 2.2, "roomiest_hole_radius_in_the_bulk_A": 2.0, "repeat_in_coincidence_cells": 1, "found_by": "A search of 2,424 trials on interatomic potentials, ranked by the learned PET-MAD, varied the grains' slide, the boundary's number of atoms and its repeat, at the crystal's composition. r²SCAN relaxed the lowest candidates, and this is the lowest of those that ended soundly, or the simplest that ties with it."}, "in_the_perfect_crystal": [{"defect": "Si on a site", "searched": {"PET-MAD": {"starts": 5, "forms": 1}, "r²SCAN": {"forms": 1}}, "forms": [{"form": "A", "Si": {"neighbours_A": {"Al": [2.8, 2.8, 2.81, 2.81, 2.81, 2.81, 2.81, 2.81, 2.81, 2.81, 2.81, 2.81]}, "next_atom_beyond_those_A": 3.98, "Voronoi_volume_A3": 15.7, "from_the_nearest_Al_site_A": 0.01}, "over_the_lowest_form_eV": {"r²SCAN": 0.0}}], "lowest_form_over_the_lowest_state_of_Si_here_eV": {"r²SCAN": 0.0, "PBEsol": 0.0, "RPBE": 0.0}}, {"defect": "Si in place of Al, with one Al vacancy", "searched": {"PET-MAD": {"starts": 20, "forms": 6, "paths": 12}, "r²SCAN": {"forms": 5, "paths": 2, "further_tops_looked_at": 1}}, "forms": [{"form": "A", "Si": {"neighbours_A": {"Al": [2.75, 2.75, 2.75, 2.76, 2.81, 2.82, 2.83, 2.83, 2.83, 2.83, 2.83]}, "next_atom_beyond_those_A": 3.94, "Voronoi_volume_A3": 16.6, "from_the_nearest_Al_site_A": 0.04}, "emptiest_Al_site_before_it_was_emptied": {"neighbours_A": {"Al": [2.82, 2.82, 2.82, 2.82, 2.82, 2.82, 2.82, 2.82, 2.82, 2.82, 2.82, 2.82]}, "next_atom_beyond_those_A": 3.99, "Voronoi_volume_A3": 15.9}, "nearest_atom_to_that_site_now_A": 2.75, "Si_to_that_A": 2.79, "over_the_lowest_form_eV": {"r²SCAN": 0.0}}, {"form": "B", "Si": {"neighbours_A": {"Al": [2.79, 2.8, 2.81, 2.81, 2.81, 2.81, 2.81, 2.81, 2.81, 2.82, 2.83, 2.83]}, "next_atom_beyond_those_A": 3.98, "Voronoi_volume_A3": 15.7, "from_the_nearest_Al_site_A": 0.01}, "emptiest_Al_site_before_it_was_emptied": {"neighbours_A": {"Al": [2.82, 2.82, 2.82, 2.82, 2.82, 2.82, 2.82, 2.82, 2.82, 2.82, 2.82, 2.82]}, "next_atom_beyond_those_A": 3.99, "Voronoi_volume_A3": 15.9}, "nearest_atom_to_that_site_now_A": 2.78, "Si_to_that_A": 4.9, "over_the_lowest_form_eV": {"r²SCAN": 0.08}}, {"form": "C", "Si": {"neighbours_A": {"Al": [2.8, 2.8, 2.8, 2.8, 2.8, 2.81, 2.81, 2.81, 2.81, 2.82, 2.82, 2.82]}, "next_atom_beyond_those_A": 3.97, "Voronoi_volume_A3": 15.7, "from_the_nearest_Al_site_A": 0.01}, "emptiest_Al_site_before_it_was_emptied": {"neighbours_A": {"Al": [2.82, 2.82, 2.82, 2.82, 2.82, 2.82, 2.82, 2.82, 2.82, 2.82, 2.82, 2.82]}, "next_atom_beyond_those_A": 3.99, "Voronoi_volume_A3": 15.9}, "nearest_atom_to_that_site_now_A": 2.78, "Si_to_that_A": 4.01, "over_the_lowest_form_eV": {"r²SCAN": 0.09}}], "lowest_form_over_the_lowest_state_of_Si_here_eV": {"r²SCAN": 0.66, "PBEsol": 0.71, "RPBE": 0.59}, "main_hops": [{"hop": 1, "between_forms": ["A", "A"], "atoms_that_move_A": [["Si", 2.75]], "Si_at_the_top": {"neighbours_A": {"Al": [2.52, 2.52, 2.53, 2.53, 3.04, 3.05, 3.06, 3.07]}, "next_atom_beyond_those_A": 3.71, "Voronoi_volume_A3": 19.4}, "top_over_its_two_ends_eV": {"r²SCAN": [0.63, 0.63]}, "top_over_the_lowest_form_eV": {"r²SCAN": 0.63}}, {"hop": 2, "between_forms": ["A", "A"], "atoms_that_move_A": [["Al", 2.69]], "Al_at_the_top": {"neighbours_A": {"Si": [2.52], "Al": [2.58, 2.59, 2.63, 3.01, 3.02, 3.12, 3.12]}, "next_atom_beyond_those_A": 3.61, "Voronoi_volume_A3": 19.9}, "top_over_its_two_ends_eV": {"r²SCAN": [0.69, 0.69]}, "top_over_the_lowest_form_eV": {"r²SCAN": 0.69}}], "lowest_route_in_any_direction": {"hops_in_a_repeat": 4, "repeat_A": 2.83, "highest_hop": 2, "migration_barrier_eV": {"r²SCAN": 0.69, "PBEsol": 0.57, "RPBE": 0.52}}}, {"defect": "Si as an interstitial, or on a site beside an interstitial Al atom", "not_calculated": "The learned potential put this defect's forms, and any routes that it found, over 1 eV above another's."}], "at_the_boundary": [{"defect": "Si on a site", "searched": {"PET-MAD": {"starts": 26, "forms": 10}, "r²SCAN": {"forms": 5}}, "forms": [{"form": "A", "Si": {"height_A": 1.69, "neighbours_A": {"Al": [2.66, 2.67, 2.71, 2.72, 2.72, 2.76, 2.76, 2.76, 2.78, 2.83, 2.84]}, "next_atom_beyond_those_A": 3.82, "Voronoi_volume_A3": 15.2, "from_the_nearest_Al_site_A": 0.04}, "over_the_lowest_form_eV": {"r²SCAN": 0.0}}, {"form": "B", "Si": {"height_A": 0.56, "neighbours_A": {"Al": [2.68, 2.69, 2.7, 2.73, 2.74, 2.75, 2.76, 2.81, 2.83, 3.24, 3.25]}, "next_atom_beyond_those_A": 3.86, "Voronoi_volume_A3": 16.7, "from_the_nearest_Al_site_A": 0.07, "Bader_charge_e": -1.77}, "over_the_lowest_form_eV": {"r²SCAN": 0.02}}, {"form": "C", "Si": {"height_A": 2.14, "neighbours_A": {"Al": [2.73, 2.75, 2.75, 2.76, 2.79, 2.79, 2.8, 2.8, 2.82, 2.85, 2.86]}, "next_atom_beyond_those_A": 3.94, "Voronoi_volume_A3": 16.1, "from_the_nearest_Al_site_A": 0.07, "Bader_charge_e": -1.72}, "over_the_lowest_form_eV": {"r²SCAN": 0.05}}], "lowest_form_over_the_lowest_state_of_Si_here_eV": {"r²SCAN": 0.0, "PBEsol": 0.0, "RPBE": 0.0}}, {"defect": "Si in place of Al, with one Al vacancy", "searched": {"PET-MAD": {"starts": 210, "forms": 198, "paths": 629}, "r²SCAN": {"forms": 25, "paths": 21, "further_tops_looked_at": 33}}, "forms": [{"form": "A", "Si": {"height_A": 1.71, "neighbours_A": {"Al": [2.6, 2.65, 2.65, 2.7, 2.7, 2.72, 2.73, 2.75, 2.78, 2.82]}, "next_atom_beyond_those_A": 3.76, "Voronoi_volume_A3": 15.4, "from_the_nearest_Al_site_A": 0.03}, "emptiest_Al_site_before_it_was_emptied": {"height_A": 1.68, "neighbours_A": {"Al": [2.7, 2.7, 2.75, 2.75, 2.76, 2.77, 2.77, 2.81, 2.81, 2.82, 2.82]}, "next_atom_beyond_those_A": 3.82, "Voronoi_volume_A3": 15.6}, "nearest_atom_to_that_site_now_A": 2.52, "Si_to_that_A": 2.81, "over_the_lowest_form_eV": {"r²SCAN": 0.0}}, {"form": "B", "Si": {"height_A": 0.51, "neighbours_A": {"Al": [2.6, 2.69, 2.7, 2.73, 2.74, 2.79, 2.81, 2.82, 2.96, 3.15]}, "next_atom_beyond_those_A": 3.9, "Voronoi_volume_A3": 17.3, "from_the_nearest_Al_site_A": 0.15}, "emptiest_Al_site_before_it_was_emptied": {"height_A": 1.68, "neighbours_A": {"Al": [2.7, 2.7, 2.75, 2.75, 2.76, 2.77, 2.77, 2.81, 2.81, 2.82, 2.82]}, "next_atom_beyond_those_A": 3.82, "Voronoi_volume_A3": 15.6}, "nearest_atom_to_that_site_now_A": 2.45, "Si_to_that_A": 2.7, "over_the_lowest_form_eV": {"r²SCAN": 0.1}}, {"form": "C", "Si": {"height_A": 1.65, "neighbours_A": {"Al": [2.61, 2.65, 2.71, 2.74, 2.74, 2.74, 2.75, 2.79, 2.8, 2.93]}, "next_atom_beyond_those_A": 3.84, "Voronoi_volume_A3": 16.8, "from_the_nearest_Al_site_A": 0.1}, "emptiest_Al_site_before_it_was_emptied": {"height_A": 0.5, "neighbours_A": {"Al": [2.7, 2.7, 2.78, 2.79, 2.79, 2.8, 2.8, 2.82, 2.82, 3.14, 3.14]}, "next_atom_beyond_those_A": 3.92, "Voronoi_volume_A3": 17.1}, "nearest_atom_to_that_site_now_A": 2.57, "Si_to_that_A": 2.64, "over_the_lowest_form_eV": {"r²SCAN": 0.18}}, {"form": "D", "Si": {"height_A": 0.56, "neighbours_A": {"Al": [2.68, 2.68, 2.69, 2.7, 2.7, 2.73, 2.76, 2.83, 3.21, 3.24]}, "next_atom_beyond_those_A": 3.87, "Voronoi_volume_A3": 18.0, "from_the_nearest_Al_site_A": 0.08}, "emptiest_Al_site_before_it_was_emptied": {"height_A": 1.14, "neighbours_A": {"Al": [2.8, 2.8, 2.82, 2.82, 2.82, 2.82, 2.84, 2.84, 2.9, 2.9, 2.92]}, "next_atom_beyond_those_A": 3.69, "Voronoi_volume_A3": 17.3}, "nearest_atom_to_that_site_now_A": 2.7, "Si_to_that_A": 2.82, "over_the_lowest_form_eV": {"r²SCAN": 0.22}}, {"form": "E", "Si": {"height_A": 2.15, "neighbours_A": {"Al": [2.7, 2.73, 2.75, 2.75, 2.78, 2.78, 2.78, 2.79, 2.82, 2.85]}, "next_atom_beyond_those_A": 3.9, "Voronoi_volume_A3": 17.4, "from_the_nearest_Al_site_A": 0.08}, "emptiest_Al_site_before_it_was_emptied": {"height_A": 2.07, "neighbours_A": {"Al": [2.78, 2.79, 2.81, 2.81, 2.81, 2.82, 2.82, 2.83, 2.83, 2.84, 2.84]}, "next_atom_beyond_those_A": 3.96, "Voronoi_volume_A3": 16.7}, "nearest_atom_to_that_site_now_A": 2.73, "Si_to_that_A": 2.83, "over_the_lowest_form_eV": {"r²SCAN": 0.24}}, {"form": "F", "Si": {"height_A": 0.55, "neighbours_A": {"Al": [2.68, 2.68, 2.71, 2.74, 2.74, 2.76, 2.76, 2.81, 2.83, 3.14, 3.32]}, "next_atom_beyond_those_A": 3.86, "Voronoi_volume_A3": 16.6, "from_the_nearest_Al_site_A": 0.05, "Bader_charge_e": -1.77}, "emptiest_Al_site_before_it_was_emptied": {"height_A": 0.65, "neighbours_A": {"Al": [2.79, 2.81, 2.81, 2.82, 2.82, 2.82, 2.82, 2.85, 2.86, 2.86, 3.14]}, "next_atom_beyond_those_A": 3.97, "Voronoi_volume_A3": 17.3}, "nearest_atom_to_that_site_now_A": 2.67, "Si_to_that_A": 4.23, "over_the_lowest_form_eV": {"r²SCAN": 0.28}}, {"form": "G", "Si": {"height_A": 1.63, "neighbours_A": {"Al": [2.59, 2.62, 2.68, 2.69, 2.7, 2.7, 2.72]}, "next_atom_beyond_those_A": 3.39, "Voronoi_volume_A3": 19.0, "from_the_nearest_Al_site_A": 1.46}, "emptiest_Al_site_before_it_was_emptied": {"height_A": 2.07, "neighbours_A": {"Al": [2.78, 2.79, 2.81, 2.81, 2.81, 2.82, 2.82, 2.83, 2.83, 2.84, 2.84]}, "next_atom_beyond_those_A": 3.96, "Voronoi_volume_A3": 16.7}, "nearest_atom_to_that_site_now_A": 1.51, "Si_to_that_A": 1.51, "over_the_lowest_form_eV": {"r²SCAN": 0.49}}], "lowest_form_over_the_lowest_state_of_Si_here_eV": {"r²SCAN": 0.47, "PBEsol": 0.49, "RPBE": 0.41}, "main_hops": [{"hop": 1, "between_forms": ["one that isn't listed", "one that isn't listed"], "atoms_that_move_A": [["Al", 2.72]], "Al_at_the_top": {"height_A": 0.26, "neighbours_A": {"Al": [2.64, 2.66, 2.73, 2.78, 2.88, 2.88]}, "next_atom_beyond_those_A": 3.29, "Voronoi_volume_A3": 21.2, "Bader_charge_e": -0.04}, "top_over_the_lowest_form_eV": {"r²SCAN": 0.55}}, {"hop": 2, "between_forms": ["one that isn't listed", "one that isn't listed"], "atoms_that_move_A": [["Al", 2.56]], "Al_at_the_top": {"height_A": 0.29, "neighbours_A": {"Al": [2.66, 2.71, 2.75, 2.81, 2.85, 2.86]}, "next_atom_beyond_those_A": 3.29, "Voronoi_volume_A3": 21.2}, "top_over_the_lowest_form_eV": {"r²SCAN": 0.56}}, {"hop": 3, "between_forms": ["E", "G"], "atoms_that_move_A": [["Si", 1.53]], "Si_at_the_top": {"height_A": 1.82, "neighbours_A": {"Al": [2.61, 2.62, 2.66, 2.66, 2.66]}, "next_atom_beyond_those_A": 2.98, "Voronoi_volume_A3": 19.1}, "top_over_its_two_ends_eV": {"r²SCAN": [0.33, 0.08]}, "top_over_the_lowest_form_eV": {"r²SCAN": 0.57}}, {"hop": 4, "between_forms": ["one that isn't listed", "one that isn't listed"], "atoms_that_move_A": [["Al", 2.68]], "Al_at_the_top": {"height_A": 0.34, "neighbours_A": {"Si": [2.59], "Al": [2.63, 2.67, 2.85, 3.02, 3.06, 3.1, 3.26]}, "next_atom_beyond_those_A": 3.59, "Voronoi_volume_A3": 21.3}, "top_over_the_lowest_form_eV": {"r²SCAN": 0.66}}, {"hop": 5, "between_forms": ["one that isn't listed", "one that isn't listed"], "atoms_that_move_A": [["Si", 2.7]], "Si_at_the_top": {"height_A": 1.07, "neighbours_A": {"Al": [2.5, 2.52, 2.55, 2.6, 2.71]}, "next_atom_beyond_those_A": 3.05, "Voronoi_volume_A3": 18.7, "Bader_charge_e": -1.83}, "top_over_the_lowest_form_eV": {"r²SCAN": 0.67}}, {"hop": 6, "between_forms": ["F", "D"], "atoms_that_move_A": [["Al", 2.78]], "Al_at_the_top": {"height_A": 0.02, "neighbours_A": {"Al": [2.61, 2.68, 2.75, 2.8, 2.81]}, "next_atom_beyond_those_A": 3.23, "Voronoi_volume_A3": 21.5, "Bader_charge_e": 0.0}, "top_over_its_two_ends_eV": {"r²SCAN": [0.38, 0.44]}, "top_over_the_lowest_form_eV": {"r²SCAN": 0.67}}, {"hop": 7, "between_forms": ["B", "C"], "atoms_that_move_A": [["Si", 2.63]], "Si_at_the_top": {"height_A": 0.64, "neighbours_A": {"Al": [2.5, 2.5, 2.54, 2.78, 2.82, 2.93]}, "next_atom_beyond_those_A": 3.39, "Voronoi_volume_A3": 19.6, "Bader_charge_e": -1.68}, "top_over_its_two_ends_eV": {"r²SCAN": [0.57, 0.49]}, "top_over_the_lowest_form_eV": {"r²SCAN": 0.67}}], "lowest_route_along_[1-10]": {"hops_in_a_repeat": 8, "repeat_A": {"[1-10]": 2.83, "[11-1]": 0.0}, "highest_hop": 3, "migration_barrier_eV": {"r²SCAN": 0.57, "PBEsol": 0.56, "RPBE": 0.5}}, "lowest_route_along_[11-1]": {"hops_in_a_repeat": 18, "repeat_A": {"[1-10]": 0.0, "[11-1]": 6.92}, "highest_hop": 7, "migration_barrier_eV": {"r²SCAN": 0.67, "PBEsol": 0.66, "RPBE": 0.58}}}, {"defect": "Si as an interstitial, or on a site beside an interstitial Al atom", "searched": {"PET-MAD": {"starts": 163, "forms": 38, "paths": 401}, "r²SCAN": {"forms": 14, "paths": 14, "further_tops_looked_at": 10}}, "forms": [{"form": "A", "Si": {"height_A": 0.66, "neighbours_A": {"Al": [2.39, 2.46, 2.46, 2.63, 2.63, 2.68, 2.68, 2.68]}, "next_atom_beyond_those_A": 3.32, "Voronoi_volume_A3": 14.4, "from_the_nearest_Al_site_A": 1.9}, "over_the_lowest_form_eV": {"r²SCAN": 0.0}}, {"form": "B", "Si": {"height_A": 1.88, "neighbours_A": {"Al": [2.39, 2.5, 2.5, 2.55, 2.56, 2.81, 2.83, 2.85]}, "next_atom_beyond_those_A": 3.28, "Voronoi_volume_A3": 14.9, "from_the_nearest_Al_site_A": 0.78}, "Al_atom_farthest_off_a_site": {"height_A": 0.35, "neighbours_A": {"Si": [2.39], "Al": [2.62, 2.63, 2.68, 2.69, 2.74, 2.75, 2.78]}, "next_atom_beyond_those_A": 3.14, "Voronoi_volume_A3": 15.4, "from_the_nearest_Al_site_A": 1.61}, "Si_to_that_A": 2.39, "host_atoms_well_off_their_sites": 1, "over_the_lowest_form_eV": {"r²SCAN": 0.25}}, {"form": "C", "Si": {"height_A": 2.56, "neighbours_A": {"Al": [2.42, 2.48, 2.62, 2.62, 2.65, 2.66, 2.69, 2.88, 2.93]}, "next_atom_beyond_those_A": 3.25, "Voronoi_volume_A3": 15.0, "from_the_nearest_Al_site_A": 0.6}, "Al_atom_farthest_off_a_site": {"height_A": 0.54, "neighbours_A": {"Si": [2.42], "Al": [2.55, 2.63, 2.64, 2.64, 2.8, 2.81, 2.83, 2.97, 3.05]}, "next_atom_beyond_those_A": 3.66, "Voronoi_volume_A3": 15.4, "from_the_nearest_Al_site_A": 1.87}, "Si_to_that_A": 2.42, "host_atoms_well_off_their_sites": 2, "over_the_lowest_form_eV": {"r²SCAN": 0.39}}], "lowest_form_over_the_lowest_state_of_Si_here_eV": {"r²SCAN": 0.38, "PBEsol": 0.37, "RPBE": 0.3}, "main_hops": [{"hop": 1, "between_forms": ["A", "A"], "atoms_that_move_A": [["Si", 2.85]], "Si_at_the_top": {"height_A": 0.45, "neighbours_A": {"Al": [2.36, 2.44, 2.47, 2.47, 2.53]}, "next_atom_beyond_those_A": 2.99, "Voronoi_volume_A3": 15.7}, "top_over_its_two_ends_eV": {"r²SCAN": [0.48, 0.48]}, "top_over_the_lowest_form_eV": {"r²SCAN": 0.48}}, {"hop": 2, "between_forms": ["one that isn't listed", "one that isn't listed"], "atoms_that_move_A": [["Al", 2.47], ["Si", 2.39], ["Al", 2.07], ["Al", 1.96]], "Si_at_the_top": {"height_A": 0.88, "neighbours_A": {"Al": [2.45, 2.46, 2.55, 2.6, 2.61, 2.77, 2.77, 2.85]}, "next_atom_beyond_those_A": 3.21, "Voronoi_volume_A3": 15.4}, "top_over_the_lowest_form_eV": {"r²SCAN": 0.93}}, {"hop": 3, "between_forms": ["one that isn't listed", "one that isn't listed"], "atoms_that_move_A": [["Al", 2.1], ["Al", 1.89]], "Al_at_the_top": {"height_A": 0.77, "neighbours_A": {"Al": [2.46, 2.54, 2.57, 2.67, 2.81, 2.82, 2.83, 2.85]}, "next_atom_beyond_those_A": 3.31, "Voronoi_volume_A3": 16.6}, "top_over_the_lowest_form_eV": {"r²SCAN": 0.93}}, {"hop": 4, "between_forms": ["B", "C"], "atoms_that_move_A": [["Si", 2.85], ["Al", 2.0], ["Al", 1.94], ["Al", 0.89]], "Si_at_the_top": {"height_A": 1.99, "neighbours_A": {"Al": [2.43, 2.47, 2.57, 2.64, 2.65, 2.77, 2.9, 2.97, 3.12]}, "next_atom_beyond_those_A": 3.46, "Voronoi_volume_A3": 15.8}, "top_over_its_two_ends_eV": {"r²SCAN": [0.68, 0.54]}, "top_over_the_lowest_form_eV": {"r²SCAN": 0.93}}, {"hop": 5, "between_forms": ["one that isn't listed", "B"], "atoms_that_move_A": [["Al", 3.16]], "Al_at_the_top": {"height_A": 0.27, "neighbours_A": {"Al": [2.49, 2.51, 2.52, 2.7, 2.8, 2.84, 3.12], "Si": [2.65]}, "next_atom_beyond_those_A": 3.13, "Voronoi_volume_A3": 16.5}, "top_over_the_lowest_form_eV": {"r²SCAN": 0.97}}], "lowest_route_along_[1-10]": {"hops_in_a_repeat": 1, "repeat_A": {"[1-10]": 2.82, "[11-1]": 0.0}, "highest_hop": 1, "migration_barrier_eV": {"r²SCAN": 0.48, "PBEsol": 0.38, "RPBE": 0.35}}, "lowest_route_along_[11-1]": {"hops_in_a_repeat": 13, "repeat_A": {"[1-10]": 0.0, "[11-1]": 6.92}, "highest_hop": 5, "migration_barrier_eV": {"r²SCAN": 0.97, "PBEsol": 0.8, "RPBE": 0.78}}}], "result": {"in the perfect crystal": {"carried_in_r²SCAN_by": "Si in place of Al, with one Al vacancy", "activation_energy_eV": {"r²SCAN": 1.35, "PBEsol": 1.28, "RPBE": 1.11}}, "along [1-10]": {"carried_in_r²SCAN_by": "Si as an interstitial, or on a site beside an interstitial Al atom", "activation_energy_eV": {"r²SCAN": 0.86, "PBEsol": 0.75, "RPBE": 0.65}}, "along [11-1]": {"carried_in_r²SCAN_by": "Si in place of Al, with one Al vacancy", "activation_energy_eV": {"r²SCAN": 1.14, "PBEsol": 1.15, "RPBE": 0.99}}, "segregation_energy_eV_negative_if_bound": {"r²SCAN": -0.21, "PBEsol": -0.16, "RPBE": -0.16}, "easiest_top_over_the_lowest_state_in_the_perfect_crystal_eV": {"r²SCAN": 0.65, "PBEsol": 0.59, "RPBE": 0.5}, "easiest_direction_less_the_perfect_crystal_eV": {"r²SCAN": -0.49, "PBEsol": -0.53, "RPBE": -0.46}, "agreement": "The methods agree on the sign. In r²SCAN, PBEsol and RPBE the activation energy is lower along the boundary. They span 0.07 eV, or 13% of the largest.", "with_the_segregation_energy_counted": {"about": "That difference plus the segregation energy is the change in the activation energy of the flux of Si, while it's dilute and in equilibrium with the perfect crystal. A strongly bound one soon fills its sites, and then gains less.", "easiest_direction_less_the_perfect_crystal_eV": {"r²SCAN": -0.7, "PBEsol": -0.69, "RPBE": -0.61}, "agreement": "The methods agree on the sign. In r²SCAN, PBEsol and RPBE that flux has a lower activation energy along the boundary. They span 0.09 eV, or 13% of the largest."}, "log10_rates": {"about": "The common logarithm of (kT/h) exp(−E/kT), per second, with that activation energy as E. The prefactor is assumed, and entropies and correlation are left out, so it may be off by a few powers of ten.", "at_100_C": {"easiest direction": {"r²SCAN": 1.3, "PBEsol": 2.8, "RPBE": 4.1, "spread": 2.8}, "perfect crystal": {"r²SCAN": -5.3, "PBEsol": -4.4, "RPBE": -2.1, "spread": 3.2}}, "at_400_C": {"easiest direction": {"r²SCAN": 6.7, "PBEsol": 7.5, "RPBE": 8.3, "spread": 1.6}, "perfect crystal": {"r²SCAN": 3.0, "PBEsol": 3.6, "RPBE": 4.8, "spread": 1.8}}}}, "structures": {"of": "Si as an interstitial, or on a site beside an interstitial Al atom, at the boundary, relaxed in r²SCAN", "cell_A": [[5.6493, 6.9189, 0.0], [-5.6493, 6.9189, 0.0], [0.0, 0.0, 26.7754]], "boundary_at_z_A": 13.39, "symbols": "Al Al Al Al Al Al Al Al Al Al Al Al Al Al Al Al Al Al Al Al Al Al Al Al Al Al Al Al Al Al Al Al Al Al Al Al Al Al Al Al Al Al Al Al Al Al Al Al Al Al Al Al Al Al Al Al Al Al Al Al Al Al Al Al Al Al Al Al Al Al Al Al Al Al Al Al Al Al Al Al Al Al Al Al Al Al Al Al Al Al Al Al Al Al Al Al Al Al Al Al Al Al Al Al Al Al Al Al Al Al Al Al Al Al Al Al Al Al Al Al Al Al Al Al Al Al Al Al Si", "lowest_form_A": [[-0.71, 11.77, 0.65], [-2.12, 9.58, 1.68], [-2.12, 13.43, 25.64], [-0.71, 8.85, 26.27], [2.12, 4.85, 0.65], [0.71, 2.66, 1.68], [0.71, 6.51, 25.64], [2.12, 1.93, 26.27], [2.12, 11.77, 0.65], [0.71, 9.58, 1.68], [0.71, 13.43, 25.64], [2.12, 8.85, 26.27], [4.94, 11.77, 0.65], [3.53, 9.58, 1.68], [3.53, 13.43, 25.64], [4.94, 8.85, 26.27], [-0.71, 7.25, 2.15], [-2.12, 11.93, 3.11], [-0.71, 9.61, 4.02], [-2.12, 7.3, 4.68], [-0.71, 11.93, 5.55], [-2.13, 9.62, 6.41], [-0.7, 7.31, 7.14], [-2.14, 11.92, 7.99], [-0.72, 9.63, 8.82], [-2.09, 7.32, 9.54], [-0.72, 11.94, 10.41], [-2.1, 9.68, 11.27], [-0.72, 7.34, 12.12], [-2.13, 11.95, 12.88], [-2.1, 8.96, 14.02], [-0.72, 11.18, 15.06], [-2.15, 13.49, 15.67], [-0.7, 8.86, 16.57], [-2.13, 11.16, 17.45], [-0.76, 13.47, 18.29], [-2.12, 8.86, 19.03], [-0.72, 11.15, 19.88], [-2.14, 13.46, 20.7], [-0.71, 8.85, 21.47], [-2.12, 11.16, 22.3], [-0.71, 13.46, 23.14], [-2.12, 8.84, 23.89], [-0.7, 11.15, 24.71], [2.12, 0.33, 2.15], [0.71, 5.0, 3.11], [2.12, 2.69, 4.02], [0.7, 0.38, 4.68], [2.12, 5.01, 5.55], [0.7, 2.7, 6.41], [2.11, 0.4, 7.14], [0.7, 5.0, 7.99], [2.11, 2.7, 8.84], [0.65, 0.39, 9.55], [2.1, 5.02, 10.44], [0.66, 2.76, 11.27], [2.11, 0.52, 11.76], [0.68, 5.03, 12.88], [0.66, 2.04, 14.02], [2.1, 4.23, 15.06], [0.71, 6.57, 15.66], [2.1, 1.92, 16.58], [0.69, 4.24, 17.45], [2.1, 6.55, 18.19], [0.69, 1.93, 19.03], [2.11, 4.25, 19.87], [0.72, 6.54, 20.7], [2.11, 1.94, 21.47], [0.7, 4.23, 22.3], [2.12, 6.54, 23.15], [0.71, 1.92, 23.88], [2.12, 4.23, 24.72], [2.12, 7.24, 2.15], [0.7, 11.93, 3.12], [2.12, 9.61, 4.02], [0.71, 7.3, 4.68], [2.12, 11.93, 5.55], [0.7, 9.61, 6.4], [2.11, 7.31, 7.17], [0.69, 11.92, 7.98], [2.1, 9.62, 8.82], [0.7, 7.31, 9.64], [2.1, 11.92, 10.39], [0.7, 9.59, 11.24], [2.11, 7.34, 12.18], [0.65, 11.82, 12.8], [0.69, 8.95, 14.02], [2.1, 11.15, 15.08], [0.56, 13.47, 15.95], [2.1, 8.84, 16.55], [0.7, 11.15, 17.47], [2.11, 13.47, 18.26], [0.71, 8.85, 19.03], [2.11, 11.16, 19.88], [0.7, 13.46, 20.7], [2.11, 8.86, 21.47], [0.71, 11.16, 22.3], [2.12, 13.46, 23.15], [0.71, 8.84, 23.88], [2.12, 11.15, 24.72], [4.94, 7.25, 2.15], [3.53, 11.93, 3.11], [4.94, 9.61, 4.02], [3.52, 7.3, 4.69], [4.94, 11.93, 5.55], [3.52, 9.62, 6.4], [4.92, 7.31, 7.14], [3.52, 11.92, 7.98], [4.93, 9.63, 8.82], [3.51, 7.31, 9.64], [4.93, 11.95, 10.41], [3.51, 9.59, 11.24], [4.93, 7.34, 12.12], [3.55, 11.81, 12.8], [3.52, 8.95, 14.03], [4.92, 11.17, 15.07], [3.65, 13.47, 15.95], [4.91, 8.86, 16.57], [3.51, 11.15, 17.47], [4.98, 13.47, 18.29], [3.51, 8.85, 19.03], [4.94, 11.15, 19.88], [3.53, 13.46, 20.7], [4.93, 8.85, 21.47], [3.53, 11.15, 22.3], [4.95, 13.46, 23.14], [3.53, 8.84, 23.88], [4.95, 11.15, 24.72], [-3.54, 6.7, 14.04]], "top_of_the_easiest_route_A": [[-0.71, 11.77, 0.65], [-2.12, 9.58, 1.68], [-2.12, 13.43, 25.64], [-0.71, 8.85, 26.27], [2.12, 4.85, 0.65], [0.71, 2.66, 1.68], [0.71, 6.51, 25.64], [2.12, 1.93, 26.27], [2.12, 11.77, 0.65], [0.71, 9.58, 1.68], [0.71, 13.43, 25.64], [2.12, 8.85, 26.27], [4.94, 11.77, 0.65], [3.53, 9.58, 1.68], [3.53, 13.43, 25.64], [4.94, 8.85, 26.27], [-0.71, 7.24, 2.16], [-2.12, 11.91, 3.12], [-0.71, 9.58, 4.02], [-2.12, 7.27, 4.7], [-0.71, 11.89, 5.55], [-2.13, 9.57, 6.41], [-0.72, 7.26, 7.17], [-2.13, 11.86, 7.98], [-0.72, 9.56, 8.82], [-2.14, 7.26, 9.62], [-0.73, 11.86, 10.42], [-2.14, 9.58, 11.22], [-0.63, 7.34, 12.02], [-2.15, 11.84, 12.84], [-2.14, 9.18, 13.97], [-0.7, 11.26, 15.08], [-2.14, 13.54, 15.68], [-0.73, 8.93, 16.57], [-2.15, 11.21, 17.45], [-0.74, 13.51, 18.19], [-2.14, 8.89, 19.03], [-0.73, 11.2, 19.87], [-2.13, 13.49, 20.67], [-0.72, 8.88, 21.47], [-2.12, 11.18, 22.3], [-0.72, 13.48, 23.15], [-2.12, 8.86, 23.88], [-0.7, 11.16, 24.72], [2.12, 0.32, 2.16], [0.7, 4.99, 3.12], [2.12, 2.66, 4.02], [0.7, 0.35, 4.7], [2.11, 4.97, 5.55], [0.7, 2.65, 6.4], [2.1, 0.35, 7.17], [0.69, 4.96, 7.98], [2.1, 2.64, 8.82], [0.65, 0.34, 9.61], [2.09, 4.94, 10.42], [0.65, 2.67, 11.26], [1.99, 0.42, 12.01], [0.66, 4.95, 12.82], [0.66, 2.08, 14.04], [2.05, 4.34, 15.08], [0.66, 6.65, 15.7], [2.08, 2.01, 16.58], [0.67, 4.29, 17.46], [2.11, 6.6, 18.19], [0.68, 1.97, 19.03], [2.11, 4.28, 19.87], [0.72, 6.58, 20.71], [2.1, 1.96, 21.47], [0.71, 4.26, 22.31], [2.12, 6.56, 23.15], [0.7, 1.94, 23.88], [2.12, 4.24, 24.72], [2.12, 7.24, 2.16], [0.7, 11.91, 3.12], [2.12, 9.58, 4.02], [0.7, 7.27, 4.7], [2.11, 11.9, 5.55], [0.69, 9.57, 6.4], [2.11, 7.26, 7.16], [0.68, 11.87, 7.99], [2.1, 9.56, 8.8], [0.71, 7.26, 9.61], [2.1, 11.88, 10.4], [0.72, 9.59, 11.27], [2.1, 7.26, 12.22], [0.7, 11.88, 12.83], [0.7, 8.99, 14.04], [2.11, 11.24, 15.07], [0.7, 13.56, 15.7], [2.1, 8.89, 16.56], [0.69, 11.21, 17.46], [2.03, 13.51, 18.34], [0.7, 8.9, 19.03], [2.1, 11.18, 19.89], [0.67, 13.5, 20.72], [2.11, 8.88, 21.48], [0.7, 11.18, 22.31], [2.11, 13.48, 23.15], [0.71, 8.86, 23.89], [2.12, 11.15, 24.71], [4.94, 7.24, 2.17], [3.53, 11.91, 3.12], [4.94, 9.58, 4.02], [3.53, 7.27, 4.7], [4.94, 11.9, 5.55], [3.52, 9.57, 6.4], [4.92, 7.26, 7.16], [3.52, 11.88, 7.99], [4.93, 9.56, 8.8], [3.51, 7.19, 9.62], [4.92, 11.87, 10.4], [3.51, 9.39, 11.14], [4.91, 7.26, 12.21], [3.5, 11.41, 12.72], [3.51, 8.94, 14.03], [4.89, 11.23, 15.08], [3.51, 13.54, 16.19], [4.92, 8.89, 16.55], [3.51, 11.17, 17.5], [4.99, 13.51, 18.34], [3.51, 8.87, 19.03], [4.93, 11.18, 19.89], [3.52, 13.49, 20.72], [4.93, 8.88, 21.48], [3.53, 11.18, 22.31], [4.95, 13.48, 23.15], [3.53, 8.85, 23.89], [4.95, 11.15, 24.72], [-2.15, 6.66, 13.83]]}, "run_times": ["search for forms and paths on the learned potential PET-MAD, 27 runs (107 to 129 atoms): 2 to 1,061 s each on 8 vCPUs (AMD EPYC, Intel Xeon).", "search for forms and paths on the learned potential PET-MAD, 2 runs (127 to 129 atoms): 2,429 to 3,309 s each on 16 vCPUs (AMD EPYC).", "r²SCAN relaxations of forms, paths and saddles in the DFT code, 54 runs (107 to 129 atoms): 31 to 1,598 s each on 8 vCPUs (AMD EPYC, Intel Xeon).", "r²SCAN single point, with a search for lower electronic states, in the DFT code, 25 runs (127 to 129 atoms): 14 to 26 s each on one H100.", "PBEsol stresses of the perfect crystal, for its lattice, in the DFT code (1 atoms): 4 s on 16 vCPUs (AMD EPYC).", "PBEsol single point, with a search for lower electronic states, in the DFT code, 11 runs (127 to 129 atoms): 12 to 24 s each on one H100.", "RPBE stresses of the perfect crystal, for its lattice, in the DFT code (1 atoms): 4 s on 16 vCPUs (AMD EPYC).", "RPBE single point, with a search for lower electronic states, in the DFT code, 11 runs (127 to 129 atoms): 13 to 31 s each on one H100.", "r²SCAN single point, with a search for lower electronic states, in the DFT code (128 atoms): 12 s on one H200.", "PBEsol single point, with a search for lower electronic states, in the DFT code (128 atoms): 16 s on one H200.", "RPBE single point, with a search for lower electronic states, in the DFT code (128 atoms): 12 s on one H200.", "r²SCAN single point, with a search for lower electronic states, in the DFT code, 7 runs (107 to 108 atoms): 76 to 95 s each on 8 vCPUs (AMD EPYC).", "PBEsol single point, with a search for lower electronic states, in the DFT code, 5 runs (107 to 108 atoms): 37 to 47 s each on 8 vCPUs (AMD EPYC).", "RPBE single point, with a search for lower electronic states, in the DFT code, 5 runs (107 to 108 atoms): 39 to 50 s each on 8 vCPUs (AMD EPYC)."]}